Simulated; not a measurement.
{"property": "nucleation of a metal on a surface: a small cluster, flat against heaped", "metal": "Sb", "atoms": 3, "substrate": "Ru(0001), with a quarter layer of O in hcp hollows (2×2)", "series": ["Sb clusters on Ru(0001), with a quarter layer of O in hcp hollows (2×2), by the number of atoms", "Clusters of 3 atoms on Ru(0001), with a quarter layer of O in hcp hollows (2×2), by the metal", "Clusters of 3 Sb atoms, by the substrate"], "slab": "The slab was cut from the bulk crystal, with 4 atomic layers. The lowest 2 are held at the bulk's places. Its cell has 68 atoms.", "method": "Plane-wave PAW DFT, with a dipole correction, a 3×3 k-mesh and 0.15 eV of Gaussian smearing, from which the energies are extrapolated to none. r²SCAN+rVV10 (cutoff 570 eV) chose the structures. RPBE (510 eV) and PBEsol (510 eV) relaxed those again wherever they give a value, with no wider search. All are on r²SCAN+rVV10's lattice. In the DFT code each final energy had a search for lower electronic states with collinear spins, which doesn't try every magnetic order. There is no spin–orbit, zero-point or thermal term, and no vibrations were calculated. The free atom is in each method's lowest state, which needn't be the real atom's.", "search": "The learned potentials PET-MAD-S v1.6.0 and PET-OMat-S v1.0.0 (with D3) and a third one relaxed 370 random, grown and altered starts, and any that split or came within 4.3 Å of its periodic image was dropped. r²SCAN+rVV10 at 450 eV on a 2×2 k-mesh shifted off Γ began to relax 16 of their low structures, and went on with 5, of which 4 had the full settings. A potential also chose some of the relaxations' steps, but every structure here ends on DFT's own forces (at most 0.06 eV/Å, or 0.08 in the other relaxed methods).", "definitions": "A cluster is heaped if an atom sits on top of others, or stands over 1.2 Å above one and clearly further from the slab, so an upright one counts. Any other is called flat, and can be tilted, puckered or even three-dimensional. Either may be a saddle. One under which a bond of the slab has parted counts apart, as reacted. Reactions, alloying and defects weren't searched for. But for their difference, the energies are of the lower of flat and heaped, and a positive binding is a gain.", "known_errors": "This method missed our own marks against measurements. In r²SCAN+rVV10, dimers' binding on metals had a median error of 47% (0.09 eV; always guessing the measured median gives 34%), too strong in 6 of 14, with the right sign in 10 of 11 changes over 0.1 eV. Lone atoms' binding, nearly all on metals, had a median error of 26% (0.53 eV; always guessing the measured median gives 15%), too strong in 21 of 26, with the right sign in 48 of 62 changes over 0.1 eV. Whether the flat cluster of six is the lower gave the observed wetting in 50 of 59 pairs, and wrongly said 'wets' in 9 and 'does not wet' in 0, while guessing that metals alone are wetted gets 50. No nitride, silica or passivated face was among these. A search of twice the effort from another seed, on 25 random pairs of this sort, ended over 0.1 eV lower for 8 of 129 structures and as much higher for 1 (by at most 1.2 eV, or 11% of that one's binding against free atoms). It found 6 forms that the first hadn't, and missed 3. With a denser mesh (and a metal one layer thicker) or a wider sheet, the binding per atom of 12 clusters of four against free atoms moved by at most 0.09 eV (2%). Heaped less flat moved by at most 0.11 eV (10% of its mean size), but for one case whose new search missed the lowest heap, by 2.0 eV.", "doubts": ["Some of these results are doubtful; see the notes after them."], "energies_eV": {"heaped less flat, for the whole cluster (positive if flat is lower)": {"r²SCAN+rVV10": 2.61, "RPBE": 2.11, "PBEsol": 2.59}, "binding per atom, against lone adatoms": {"r²SCAN+rVV10": -0.05, "RPBE": -0.1, "PBEsol": -0.02}, "binding of the last atom, against a lone adatom": {"r²SCAN+rVV10": 0.12, "RPBE": 0.02, "PBEsol": 0.14}, "binding per atom, against free atoms": {"r²SCAN+rVV10": 4.08, "RPBE": 3.22, "PBEsol": 4.37}}, "agreement_on_the_sign": {"heaped less flat, for the whole cluster (positive if flat is lower)": "all 3 methods agree", "binding per atom, against lone adatoms": "too close to tell, as a value is within 0.04 eV of zero"}, "reacted_over_the_lowest_intact_in_r²SCAN+rVV10_eV": -0.03, "structures_in_r²SCAN+rVV10": {"surface_cell_ang": [[10.79, 0.0], [-5.39, 9.34]], "flat": {"shape": "planar", "raised_atoms": 0, "distances_between_neighbours_ang": [3.19, 3.19, 3.19], "each_atom's_nearest_in_the_slab_ang": ["Ru 2.62, Ru 2.70, Ru 2.70", "Ru 2.62, Ru 2.70, Ru 2.70", "Ru 2.62, Ru 2.70, Ru 2.70"], "heights_over_the_clean_slab's_highest_atom_but_H_ang": [1.08, 1.08, 1.08], "largest_move_of_a_slab_atom_but_H_ang": 0.25, "bader_charge_e": 0.95, "atoms'_Hirshfeld_moments_muB": [0.0, 0.0, 0.0], "moment_of_the_cell_muB": 0.0, "work_function_eV": 4.74, "binding_within_the_cluster_lifted_off_and_frozen_eV": 3.75, "binding_of_that_frozen_cluster_to_the_slab_eV": 8.49, "distance_to_its_periodic_image_ang": 7.6, "atoms_from_its_middle_ang": ["Sb 1.60 -0.92 0.00", "Sb 0.00 1.84 0.00", "Sb -1.60 -0.92 0.00"], "nearest_slab_atoms_ang": ["Ru 2.71 -1.57 -2.28", "Ru 0.00 3.13 -2.28", "Ru -2.71 -1.57 -2.28", "Ru 0.00 -1.54 -2.08", "Ru 1.34 0.77 -2.08", "Ru -1.34 0.77 -2.08", "O 2.91 1.68 -1.05", "O 0.00 -3.36 -1.05", "O -2.91 1.68 -1.05"]}, "heaped": {"shape": "planar", "raised_atoms": 1, "distances_between_neighbours_ang": [2.74, 2.74, 3.36], "each_atom's_nearest_in_the_slab_ang": ["Ru 2.58, Ru 2.70, Ru 2.70", "Ru 2.58, Ru 2.70, Ru 2.70", "O 4.01"], "heights_over_the_clean_slab's_highest_atom_but_H_ang": [1.04, 1.04, 3.21], "largest_move_of_a_slab_atom_but_H_ang": 0.24, "bader_charge_e": 0.57, "atoms'_Hirshfeld_moments_muB": [0.0, 0.0, 0.0], "moment_of_the_cell_muB": 0.0, "work_function_eV": 4.63, "binding_within_the_cluster_lifted_off_and_frozen_eV": 4.69, "binding_of_that_frozen_cluster_to_the_slab_eV": 4.94, "distance_to_its_periodic_image_ang": 7.4, "atoms_from_its_middle_ang": ["Sb 1.68 0.00 -0.72", "Sb -1.68 0.00 -0.72", "Sb 0.00 0.00 1.44"], "nearest_slab_atoms_ang": ["Ru -2.73 -0.69 -2.98", "Ru 2.73 -0.69 -2.98", "Ru 0.00 -0.66 -2.73", "Ru -1.31 1.66 -2.82", "Ru 1.31 1.66 -2.82", "O -2.80 2.56 -1.73", "O 2.80 2.56 -1.73", "O 0.00 -2.46 -1.72"]}, "reacted": {"shape": "planar", "distances_between_neighbours_ang": [3.19, 3.23], "each_atom's_nearest_in_the_slab_ang": ["Ru 2.61, Ru 2.67, Ru 2.70", "Ru 2.59, Ru 2.59, Ru 2.86", "Ru 2.64, Ru 2.66, Ru 2.75"], "heights_over_the_clean_slab's_highest_atom_but_H_ang": [1.02, 1.04, 1.07], "slab_bonds_parted": {"O–Ru": 1}, "largest_move_of_a_slab_atom_but_H_ang": 1.68, "bader_charge_e": 0.89, "atoms'_Hirshfeld_moments_muB": [0.0, 0.0, 0.0], "moment_of_the_cell_muB": 0.0, "work_function_eV": 4.89, "distance_to_its_periodic_image_ang": 5.1, "atoms_from_its_middle_ang": ["Sb 1.16 -2.65 -0.02", "Sb -1.98 2.13 0.00", "Sb 0.82 0.52 0.03"], "nearest_slab_atoms_ang": ["Ru -3.15 1.23 -2.13", "Ru -1.79 3.58 -2.13", "Ru 2.31 -3.42 -2.24", "Ru -0.41 1.21 -2.20", "Ru 2.32 1.24 -2.05", "Ru 0.88 -1.10 -2.19", "Ru -0.41 -3.39 -2.09", "O -3.14 -0.51 -1.00", "O -0.28 4.44 -1.04", "O 3.77 0.41 -0.82", "O -0.43 -5.12 -1.00"]}}, "lone_adatom": {"binding_against_the_free_atom_eV": {"r²SCAN+rVV10": 4.13, "RPBE": 3.32, "PBEsol": 4.39}, "in_r²SCAN+rVV10": {"each_atom's_nearest_in_the_slab_ang": ["Ru 2.62, Ru 2.62, Ru 2.62"], "heights_over_the_clean_slab's_highest_atom_but_H_ang": [1.05], "largest_move_of_a_slab_atom_but_H_ang": 0.11, "bader_charge_e": 0.33, "atoms'_Hirshfeld_moments_muB": [0.0], "moment_of_the_cell_muB": 0.0, "work_function_eV": 5.06}}, "free_atom's_unpaired_electrons": {"r²SCAN+rVV10": 3.0, "RPBE": 3.0, "PBEsol": 3.0}, "clean_slab_in_r²SCAN+rVV10": {"work_function_eV": 5.3}, "other_runs": "Those of the lone adatom, the clean slab and the other references are in this pair's record of two atoms, and each smaller cluster's in its own.", "notes_on_the_results": {"doubts": ["With 2 Sb a reacted structure lies lower in r²SCAN+rVV10, so the intact ones that the energies use are only metastable.", "The clean slab is magnetic in r²SCAN+rVV10, which may be an artefact, and the energies there include whatever of that magnetism the metal quenches."]}, "run_times": ["relaxations with a learned potential, and not DFT, 4 runs (71 atoms): 1 to 9 s each on one shared H100.", "search for a cluster's structures on the learned potential PET-MAD-S v1.6.0 (71 atoms): 358 s on 8 vCPUs (Intel Xeon).", "search for a cluster's structures on the learned potential PET-OMat-S v1.0.0 (71 atoms): 203 s on 8 vCPUs (Intel Xeon).", "r²SCAN+rVV10 points of a first look at a cluster, in the DFT code, 8 runs (71 atoms): 78 to 156 s each on 8 vCPUs (AMD EPYC, AMD EPYC 9755, Intel Xeon).", "r²SCAN+rVV10 points of a first look at a cluster (first steps chosen on PET-OMat-S v1.0.0, corrected to them), in the DFT code, 5 runs (71 atoms): 86 to 167 s each on 8 vCPUs (AMD EPYC, AMD EPYC 9755, Intel Xeon).", "r²SCAN+rVV10 points of a first look at a cluster (first steps chosen on PET-MAD-S v1.6.0, corrected to them), in the DFT code, 3 runs (71 atoms): 82 to 152 s each on 8 vCPUs (AMD EPYC, AMD EPYC 9755, Intel Xeon).", "r²SCAN+rVV10 points that relax a cluster, with the search for lower states (first steps chosen on PET-OMat-S v1.0.0, corrected to them), in the DFT code (71 atoms): 2,368 s on 16 vCPUs (AMD EPYC).", "r²SCAN+rVV10 points that relax a cluster, with the search for lower states (first steps chosen on PET-MAD-S v1.6.0, corrected to them), in the DFT code (71 atoms): 1,390 s on 16 vCPUs (AMD EPYC).", "r²SCAN+rVV10 points that relax a cluster, with the search for lower states, in the DFT code, 2 runs (71 atoms): 1,600 to 3,652 s each on 16 vCPUs (AMD EPYC, Intel Xeon).", "RPBE points that relax a cluster, with the search for lower states (first steps chosen on PET-OMat-S v1.0.0, corrected to them), in the DFT code (71 atoms): 350 s on 16 vCPUs (AMD EPYC).", "PBEsol points that relax a cluster, with the search for lower states (first steps chosen on PET-OMat-S v1.0.0, corrected to them), in the DFT code (71 atoms): 546 s on 16 vCPUs (Intel Xeon).", "r²SCAN+rVV10 single points of a cluster lifted off its slab, with the search for lower states, in the DFT code, 2 runs (3 atoms): 68 to 173 s each on 8 vCPUs (AMD EPYC 9755, Intel Xeon).", "RPBE points that relax a cluster, with the search for lower states (first steps chosen on PET-MAD-S v1.6.0, corrected to them), in the DFT code (71 atoms): 470 s on 16 vCPUs (Intel Xeon).", "PBEsol points that relax a cluster, with the search for lower states (first steps chosen on PET-MAD-S v1.6.0, corrected to them), in the DFT code (71 atoms): 614 s on 16 vCPUs (Intel Xeon)."]}